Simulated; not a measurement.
{"series": "Pairs of F on a site of C with a defect on a site of Si in 4H-SiC, at the charge +3", "what_changes": "the partner", "about": "These values are gathered from the members' own records, and the series may have further members that aren't given here. A pair of members is compared in the methods that have both. The methods disagree on it if two put it in opposite orders, each by more than any stated margin, and it's otherwise too close to tell if one is within that margin. Signs are counted likewise. A percentage is null where the mean size is within the margin. Agreement between methods doesn't show that they're right.", "quantities": [{"quantity": "the relaxation volume with the Fermi level tied to the conduction band's edge, in Å³", "methods_and_checks": ["Plane-wave PAW DFT, from supercells' stresses, with each method on its own lattice. Against measurements, and as a share of their mean size, HSE06 missed the volumes of 12 dopants in Si, Ge, GaAs and diamond by 20% on average, the pressure shifts of 16 levels in Si, Ge, GaAs and InP by 19%, and the traceless dipoles of 6 defects in Si and diamond by 26%, with every clear sign right. Most of those levels' shifts are largely the band's own. No other host was checked, and so no oxide or nitride."], "members": [{"member": "Ge on a site of Si", "HSE06": 8.5, "DD-r²SCAN": 8.6, "r²SCAN": 8.8}, {"member": "Ti on a site of Si", "HSE06": 9.0, "DD-r²SCAN": 9.3, "r²SCAN": 9.4}], "agreement": {"margin": 0.7, "all methods": {"on_each_member's_sign": {"agree": 2, "disagree": 0}, "on_each_pair's_order": {"agree": 0, "disagree": 0, "too_close_to_tell": 1}}, "DD-r²SCAN against HSE06": {"on_each_member's_sign": {"agree": 2, "disagree": 0}, "on_each_pair's_order": {"agree": 0, "disagree": 0, "too_close_to_tell": 1}, "mean_difference": 0.2, "mean_absolute_difference_as_percent_of_the_mean_size": 2.3, "mean_absolute_difference_in_changes_between_members_as_percent_of_their_mean_size": null}, "r²SCAN against HSE06": {"on_each_member's_sign": {"agree": 2, "disagree": 0}, "on_each_pair's_order": {"agree": 0, "disagree": 0, "too_close_to_tell": 1}, "mean_difference": 0.35, "mean_absolute_difference_as_percent_of_the_mean_size": 4.0, "mean_absolute_difference_in_changes_between_members_as_percent_of_their_mean_size": null}}}]}